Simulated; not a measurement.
{"film": "amorphous In–Zn oxide (In:Zn = 2:1)", "defect": "an oxygen vacancy", "series": "Oxygen vacancies in amorphous In–Zn oxide (In:Zn = 2:1), from site to site", "method": "Plane-wave PAW DFT in our DFT code, at the one k-point (¼, ¼, ¼) and at the film's own fixed lattice. r²SCAN found the structures, with the middle of a smooth cutoff at 330 eV in the searches and then at 540 eV. HSE06, DD-PBE0 and HISS are single points at those structures, at 510 eV. DD-PBE0 has 1/ε∞ = 0.246 of exact exchange, by the film's calculated ε∞, and HISS is a double range-separated hybrid. An even number of electrons was relaxed without spin, and then tested for a lower magnetic state in r²SCAN, but in the hybrids only at saddles with a narrow gap. \"HSE06, relaxed\" is no single point, but has each structure converged again in HSE06. At each charge DFT relaxed starting structures about the site, and for a full shell that stayed there a learned potential proposed more. The lowest form at the site was taken, which needn't be the lowest in the cell. Where hops were searched, it then settled, step by step, into any lower minimum that it reaches with its electrons kept, either over less than 0.2 eV or, if that minimum is no hop away, by a way no higher than its lowest hop. Values are for the settled form unless they say otherwise. A vacancy lies at that O site of the perfect film which is left over when all O are matched to those by the least movement, so it can move while trapped electrons stay on some of the same metals. An ionised one often settles at another site, and its main level then includes that move. Annealing, which wasn't done, would let an ionised one find lower sites and the glass close up further about it, and so raise its levels. A hop moves an O or H by over 1.5 Å to another site, or changes what an H is bonded to. It keeps any trapped electrons at every minimum and saddle on its way, and in r²SCAN has a barrier back of at least 0.15 eV. Its barrier is r²SCAN's highest saddle over the start, with no zero-point energy or correction for images. Where it has several, those within 0.1 eV of that one were tested too, and some lower ones, as where its prefactor is large. Its rate adds the waiting time over any of them that lengthens the wait by a quarter or more in some method. An untested one may still be the slowest. A rate is along that one way, and counts no time in any minimum but the start. A hop's end may fall further. A single hop may be undone, so these aren't the activation energies of diffusion. Climbing-image nudged elastic bands (NEBs) ran towards the likeliest neighbouring minima. A saddle was sought at each hump, and any that converged was relaxed down both sides, until saddles, or NEBs with no hump, joined the two ends, or a few rounds had run. The lowest hops found are given, with each sort of end in turn. Rates are from harmonic transition-state theory with quantum modes and no thermal expansion, times Skodje and Truhlar's tunnelling factor for a parabolic barrier. A prefactor is one saddle's rate divided by exp(−barrier/kT), so it includes the zero-point energy, which the barrier leaves out. Every method's rate has r²SCAN's prefactor, in which any other mode within 15 cm⁻¹ of zero counts as 15. The modes are the whole cell's, at the lower cutoff. Structures and charges are r²SCAN's. In, Ga and Zn count as bonded to O within 2.65, 2.35 and 2.5 Å, and to H within 2.45, 2.2 and 2.25. A bond to O is broken or made if it passes that by 0.15 Å on both sides. Coordinates are in Å from the O, the vacant site, the H or the middle of two H.", "film's_making": "The film is modelled by 8 cubic, periodic and stoichiometric cells of 168 atoms, with no surface and no hydrogen of their own. A learned potential cooled each from a melt, at 30 K/ps from 1,900 to 700 K, at no pressure. Most compositions were cooled more slowly, but those like this one then tend to crystallise. r²SCAN relaxed the cells to zero pressure, though a cube keeps a shear stress of about 1 GPa, and aged them: it put a vacancy (neutral, and +2) or a proton at each O, or a hydride beside each metal atom, relaxed, undid that and relaxed again, and kept any form that was over 0.04 eV lower with no O–O or metal–metal bond. A wider search can still find lower ones. A sputtered or ALD film isn't made so, and its structure may differ.", "known_errors": "At 34 sites r²SCAN's search was repeated with twice the effort and another seed. Of their 50 lowest barriers, 37 stayed within 0.05 eV. The rest moved by a median of 24%, and three several-fold, mostly as the defect began in another form. At the full cutoff and with opposite finite differences, 12 hops' r²SCAN prefactors moved by 0.08 of a decade (root mean square; 20%), but the harmonic approximation itself wasn't tested. Converged again in cells eight times as large, in r²SCAN at the lower cutoff, 61 barriers moved by 0.10 eV (root mean square; 12% of their mean), and most where the defect rearranges the film widely. Nine more had saddles whose filled level lay over r²SCAN's conduction edge or within 0.3 eV of it, and at least four of those ionised. Even with their electrons kept at the defect, the nine fell by 25% on average (17% in HSE06 at those structures), and two by over 75%. At the same structures, 31 r²SCAN barriers differed in VASP by 0.05 eV (root mean square; 6%). Against the RPA at the same structures, 36 barriers of defects with H were on average 12% lower in r²SCAN, and 7 to 8% in HSE06 and DD-PBE0, while HISS's scattered by 12%. For 24 of bare vacancies, the root mean square difference was 5% in HSE06 and DD-PBE0, 10% in r²SCAN and 14% in HISS. ", "lab_check": "We found no measured barrier or rate that is known to be this defect's, so these values are unchecked. Models of films' anneals and transistors' drift that were built on like calculations have missed their tests against measurements.", "cell": {"atoms": "In48 Zn24 O96", "side_Å": 13.05, "film's_density_g/cm³": 6.48}, "site": "cell 1, site 108 (In2Zn2), an O that was chosen at random, apart from its cell's others", "charges": [{"charge": "+2", "start": {"vacant_O_site_in_the_perfect_film,_which_isn't_the_chosen_one": {"its_metals_(and_how_many_O_each_has)": "Zn at 1.93 Å (4 O), Zn at 2.03 Å (4 O), Zn at 2.05 Å (4 O), In at 2.22 Å (6 O)", "Bader_charge_e": -1.28, "electron's_potential_energy_over_the_mean_at_O_eV": 0.05}}, "search": "22 relaxations at neighbouring places, 32 NEBs and 36 saddles", "hops": [{"hop": "the vacancy moves", "saddles_on_the_way": 3, "film's_change": {"furthest_move": "O by 2.43 Å", "move_over_0.5_Å": "3 O and 2 Zn", "bonds_broken": "1 In–O and 2 Zn–O", "bonds_made": "1 In–O and 3 Zn–O"}, "saddle": {"its_unstable_mode_moves_most": "O", "moving_O's_metals": "Zn at 1.81 Å (3 O), Zn at 1.90 Å (4 O), In at 2.15 Å (6 O)", "atoms_within_3.5_Å_of_the_moving_O_xyz": "O 0.00 0.00 0.00; Zn 1.46 0.92 0.55; Zn -0.24 -1.87 -0.21; In -1.70 0.77 -1.08; O -1.77 -1.29 -1.62; O -2.63 0.75 0.91; O 2.54 -0.32 1.61; O -1.11 2.74 -0.63; O 1.54 -2.67 0.01; In -1.78 0.12 2.68; Zn 1.90 -0.13 -2.68; O 2.28 2.55 0.45; O -1.60 -3.03 0.60", "imaginary_wavenumber_cm⁻¹": 123}, "end": {"metals_about_the_emptied_site": "InZn3"}, "end_over_the_start_eV": {"r²SCAN": 0.08, "HSE06": 0.19, "DD-PBE0": 0.19, "HISS": 0.38, "HSE06, relaxed": 0.2}, "barrier_eV": {"r²SCAN": 0.82, "HSE06": 0.94, "DD-PBE0": 0.94, "HISS": 1.13, "HSE06, relaxed": 0.95}, "barrier's_range_across_methods": {"eV": 0.31, "percent_of_their_mean": 32}, "zero-point_change_eV": -0.04, "rates": {"100 °C": {"prefactor_THz": 3.2, "log10_of_the_rate_per_second": {"r²SCAN": 1.4, "HSE06": -0.2, "DD-PBE0": -0.1, "HISS": -2.8, "HSE06, relaxed": -0.3}, "range_in_decades": 4.1}, "250 °C": {"prefactor_THz": 2.6, "log10_of_the_rate_per_second": {"r²SCAN": 4.5, "HSE06": 3.4, "DD-PBE0": 3.4, "HISS": 1.5, "HSE06, relaxed": 3.3}, "range_in_decades": 3.0}, "400 °C": {"prefactor_THz": 2.4, "log10_of_the_rate_per_second": {"r²SCAN": 6.2, "HSE06": 5.4, "DD-PBE0": 5.4, "HISS": 3.9, "HSE06, relaxed": 5.3}, "range_in_decades": 2.3}}}, {"hop": "the vacancy moves", "saddles_on_the_way": 2, "film's_change": {"furthest_move": "O by 2.91 Å", "move_over_0.5_Å": "3 O, 2 Zn and 1 In", "bonds_broken": "1 In–O and 3 Zn–O", "bonds_made": "6 Zn–O"}, "saddle": {"its_unstable_mode_moves_most": "O", "moving_O's_metals": "Zn at 1.98 Å (4 O), In at 2.03 Å (5 O), Zn at 2.06 Å (5 O)", "atoms_within_3.5_Å_of_the_moving_O_xyz": "O 0.00 0.00 0.00; Zn 1.27 -0.90 1.23; In -1.64 -0.96 -0.71; Zn 1.00 1.75 0.41; O 2.41 0.67 1.22; O -0.45 2.09 1.91; In -2.22 0.98 1.68; O 1.06 2.27 -1.58; Zn -0.48 1.61 -2.48; O -2.54 -1.01 1.29; O 0.04 -2.33 1.97; O -1.32 -0.17 -2.81", "imaginary_wavenumber_cm⁻¹": 70}, "end": {"metals_about_the_emptied_site": "In2Zn2"}, "end_over_the_start_eV": {"r²SCAN": -0.1, "HSE06": -0.07, "DD-PBE0": -0.08, "HISS": 0.01, "HSE06, relaxed": -0.06}, "barrier_eV": {"r²SCAN": 0.83, "HSE06": 0.9, "DD-PBE0": 0.9, "HISS": 1.16, "HSE06, relaxed": 0.9}, "barrier's_range_across_methods": {"eV": 0.33, "percent_of_their_mean": 36}, "zero-point_change_eV": -0.06, "rates": {"100 °C": {"prefactor_THz": 3.7, "log10_of_the_rate_per_second": {"r²SCAN": 1.4, "HSE06": 0.5, "DD-PBE0": 0.5, "HISS": -3.1, "HSE06, relaxed": 0.4}, "range_in_decades": 4.5}, "250 °C": {"prefactor_THz": 2.7, "log10_of_the_rate_per_second": {"r²SCAN": 4.5, "HSE06": 3.8, "DD-PBE0": 3.8, "HISS": 1.2, "HSE06, relaxed": 3.7}, "range_in_decades": 3.2}, "400 °C": {"prefactor_THz": 2.3, "log10_of_the_rate_per_second": {"r²SCAN": 6.2, "HSE06": 5.7, "DD-PBE0": 5.7, "HISS": 3.7, "HSE06, relaxed": 5.6}, "range_in_decades": 2.5}}}, {"hop": "the vacancy moves", "saddles_on_the_way": 2, "at_the_highest": "a rearrangement on the way", "film's_change": {"furthest_move": "O by 2.11 Å", "move_over_0.5_Å": "3 O and 2 Zn", "bonds_broken": "8 In–O and 1 Zn–O", "bonds_made": "4 In–O and 4 Zn–O"}, "saddle": {"its_unstable_mode_moves_most": "O", "moving_O's_metals": "Zn at 1.92 Å (4 O), Zn at 1.95 Å (5 O), In at 2.03 Å (5 O)", "atoms_within_3.5_Å_of_the_moving_O_xyz": "O 0.00 0.00 0.00; Zn -1.37 -1.24 0.49; Zn -1.11 1.56 0.38; In 1.56 -0.60 -1.14; O -2.50 0.21 1.24; O -0.74 -1.62 2.39; Zn 0.91 -0.74 2.77; O 0.47 -0.39 -2.95; O 3.10 0.36 -0.22; O -0.35 3.27 -0.46; O 2.08 -2.64 -0.69; O -1.53 -3.09 -0.05; O -0.88 2.60 2.15", "imaginary_wavenumber_cm⁻¹": 50}, "end": {"metals_about_the_emptied_site": "InZn3"}, "end_over_the_start_eV": {"r²SCAN": 0.54, "HSE06": 0.64, "DD-PBE0": 0.64, "HISS": 0.82, "HSE06, relaxed": 0.63}, "barrier_eV": {"r²SCAN": 0.92, "HSE06": 1.02, "DD-PBE0": 1.02, "HISS": 1.18, "HSE06, relaxed": 1.02}, "barrier's_range_across_methods": {"eV": 0.26, "percent_of_their_mean": 25}, "zero-point_change_eV": -0.05, "rates": {"100 °C": {"prefactor_THz": 26.0, "log10_of_the_rate_per_second": {"r²SCAN": 1.0, "HSE06": -0.4, "DD-PBE0": -0.4, "HISS": -2.5, "HSE06, relaxed": -0.3}, "range_in_decades": 3.5}, "250 °C": {"prefactor_THz": 21.0, "log10_of_the_rate_per_second": {"r²SCAN": 4.4, "HSE06": 3.5, "DD-PBE0": 3.5, "HISS": 2.0, "HSE06, relaxed": 3.5}, "range_in_decades": 2.5}, "400 °C": {"prefactor_THz": 20.0, "log10_of_the_rate_per_second": {"r²SCAN": 6.4, "HSE06": 5.7, "DD-PBE0": 5.6, "HISS": 4.5, "HSE06, relaxed": 5.7}, "range_in_decades": 1.9}}}]}, {"charge": "0", "start": {"vacant_O_site_in_the_perfect_film": {"its_metals_(and_how_many_O_each_has)": "Zn at 1.96 Å (4 O), Zn at 2.04 Å (4 O), In at 2.13 Å (5 O), In at 2.20 Å (5 O)", "Bader_charge_e": -1.29, "electron's_potential_energy_over_the_mean_at_O_eV": -0.21}, "trapped_electrons": {"of_the_highest_filled_level": "In with 3 O has 22% (and gains 0.85 e), Zn with 4 O has 11% (and gains 0.21 e)", "closest_of_those_metals": "In–Zn at 2.70 Å, against 3.54 in the perfect film"}}, "search": "14 relaxations at neighbouring places, 13 NEBs and 12 saddles", "ionising": "It can give electrons to the conduction band. In r²SCAN the lowest such way found has its top 0.35 eV over the start. That is only an upper bound, and has no rate, since the band lies well over its true edge at this k-point.", "hops": "None with a converged saddle and its electrons trapped all the way was found within about 3.5 eV, which doesn't show that there is none."}], "note_on_the_runs": "A run of rough relaxations has up to four, with the time of all and the steps of the longest.", "run_times": ["rough r²SCAN relaxations of a search, in our DFT code, 12 runs (167 atoms): 84 to 447 s each on 4 vCPUs (AMD EPYC, Intel Xeon).", "rough r²SCAN bands, with their saddles and descents, in our DFT code, 45 runs (167 atoms): 93 to 1,050 s each on 8 vCPUs (AMD EPYC, Intel Xeon).", "r²SCAN saddle search and single point, in our DFT code, 4 runs (167 atoms): 191 to 259 s each on 8 vCPUs (AMD EPYC).", "single points in HSE06, DD-PBE0, HISS, with the search for lower states, in our DFT code, 6 runs (167 atoms): 36 to 38 s each on one H200.", "HSE06 saddle search and single point, in our DFT code, 3 runs (167 atoms): 31 to 36 s each on one H200.", "r²SCAN relaxation and single point, in our DFT code, 3 runs (167 atoms): 155 to 232 s each on 8 vCPUs (AMD EPYC).", "HSE06 relaxation and single point, in our DFT code, 3 runs (167 atoms): 19 to 30 s each on one H200.", "the whole cell's rough r²SCAN force constants, by finite differences, in our DFT code, 4 runs (167 atoms): 160 to 176 s each on one H200."]}